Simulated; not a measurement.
{"property": "nucleation of a metal on a surface: a small cluster, flat against heaped", "metal": "Sn", "atoms": 6, "substrate": "bare β-Mo₂N(001)", "series": ["Sn clusters on bare β-Mo₂N(001), by the number of atoms", "Clusters of 6 atoms on bare β-Mo₂N(001), by the metal", "Clusters of 6 Sn atoms, by the substrate"], "slab": "The slab was cut from the bulk crystal, with 4 atomic layers. The lowest 2 are held at the bulk's places. Its cell has 96 atoms. In r²SCAN+rVV10 this slab is slightly lower with weak magnetic moments, which may be an artefact of the functional.", "method": "Plane-wave PAW DFT, with a dipole correction, a 3×3 k-mesh and 0.15 eV of Gaussian smearing, from which the energies are extrapolated to none. PBEsol (cutoff 510 eV) chose the structures. r²SCAN+rVV10 (510 eV) and RPBE (510 eV) relaxed those again wherever they give a value, with no wider search. All are on r²SCAN+rVV10's lattice. In the DFT code each final energy had a search for lower electronic states with collinear spins, which doesn't try every magnetic order. There is no spin–orbit, zero-point or thermal term, and no vibrations were calculated. The free atom is in each method's lowest state, which needn't be the real atom's.", "search": "The learned potentials PET-MAD-S v1.6.0 and PET-OMat-S v1.0.0 (with D3) and a third one relaxed 490 random, grown and altered starts, and any that split or came within 4.3 Å of its periodic image was dropped. PBEsol at 450 eV on a 2×2 k-mesh shifted off Γ began to relax 24 of their low structures, and went on with 8, of which 3 had the full settings. A potential also chose some of the relaxations' steps, but every structure here ends on DFT's own forces (at most 0.06 eV/Å, or 0.08 in the other relaxed methods).", "definitions": "A cluster is heaped if an atom sits on top of others, or stands over 1.2 Å above one and clearly further from the slab, so an upright one counts. Any other is called flat, and can be tilted, puckered or even three-dimensional. Either may be a saddle. One under which a bond of the slab has parted counts apart, as reacted. Reactions, alloying and defects weren't searched for. But for their difference, the energies are of the lower of flat and heaped, and a positive binding is a gain.", "known_errors": "This method missed our own marks against measurements. In r²SCAN+rVV10, dimers' binding on metals had a median error of 47% (0.09 eV; always guessing the measured median gives 34%), too strong in 6 of 14, with the right sign in 10 of 11 changes over 0.1 eV. Lone atoms' binding, nearly all on metals, had a median error of 26% (0.53 eV; always guessing the measured median gives 15%), too strong in 21 of 26, with the right sign in 48 of 62 changes over 0.1 eV. Whether the flat cluster of six is the lower gave the observed wetting in 50 of 59 pairs, and wrongly said 'wets' in 9 and 'does not wet' in 0, while guessing that metals alone are wetted gets 50. No nitride, silica or passivated face was among these. A search of twice the effort from another seed, on 25 random pairs of this sort, ended over 0.1 eV lower for 8 of 129 structures and as much higher for 1 (by at most 1.2 eV, or 11% of that one's binding against free atoms). It found 6 forms that the first hadn't, and missed 3. With a denser mesh (and a metal one layer thicker) or a wider sheet, the binding per atom of 12 clusters of four against free atoms moved by at most 0.09 eV (2%). Heaped less flat moved by at most 0.11 eV (10% of its mean size), but for one case whose new search missed the lowest heap, by 2.0 eV.", "doubts": ["Some of these results are doubtful; see the notes after them."], "energies_eV": {"heaped less flat, for the whole cluster (positive if flat is lower)": {"PBEsol": 0.13, "r²SCAN+rVV10": 0.04, "RPBE": 0.09}, "binding per atom, against lone adatoms": {"PBEsol": -0.2, "r²SCAN+rVV10": -0.23, "RPBE": -0.14}, "binding of the last atom, against a lone adatom": {"PBEsol": -0.64, "r²SCAN+rVV10": -0.71, "RPBE": -0.49}, "binding per atom, against free atoms": {"PBEsol": 4.41, "r²SCAN+rVV10": 4.28, "RPBE": 3.37}, "binding against two clusters, of 4 and 2 atoms": {"PBEsol": -0.02, "r²SCAN+rVV10": -0.15, "RPBE": 0.0}, "binding against two clusters, of 3 and 3 atoms": {"PBEsol": -0.18, "r²SCAN+rVV10": -0.34, "RPBE": -0.18}}, "agreement_on_the_sign": {"heaped less flat, for the whole cluster (positive if flat is lower)": "too close to tell, as a value is within 0.05 eV of zero", "binding per atom, against lone adatoms": "all 3 methods agree"}, "structures_in_PBEsol": {"surface_cell_ang": [[12.01, 0.0], [0.0, 12.01]], "flat": {"shape": "planar", "raised_atoms": 0, "distances_between_neighbours_ang": [3.07, 3.07, 3.09, 3.09, 3.12, 3.12], "each_atom's_nearest_in_the_slab_ang": ["Mo 2.83, Mo 2.88, Mo 2.90, Mo 2.91", "Mo 2.89, Mo 2.93, Mo 2.94, Mo 3.02", "N 2.74", "Mo 2.83, Mo 2.88, Mo 2.90, Mo 2.91", "N 2.36", "Mo 2.89, Mo 2.93, Mo 2.94, Mo 3.02"], "heights_over_the_clean_slab's_highest_atom_but_H_ang": [1.68, 1.77, 2.39, 1.68, 2.05, 1.77], "largest_move_of_a_slab_atom_but_H_ang": 0.34, "bader_charge_e": 0.03, "atoms'_Hirshfeld_moments_muB": [0.0, 0.0, 0.0, 0.0, 0.0, 0.0], "moment_of_the_cell_muB": 0.0, "work_function_eV": 4.4, "binding_within_the_cluster_lifted_off_and_frozen_eV": 12.19, "binding_of_that_frozen_cluster_to_the_slab_eV": 14.3, "distance_to_its_periodic_image_ang": 6.0, "atoms_from_its_middle_ang": ["Sn -3.51 0.56 -0.21", "Sn -0.53 -2.51 -0.12", "Sn -0.50 0.50 0.50", "Sn -0.56 3.50 -0.21", "Sn 2.58 -2.58 0.16", "Sn 2.51 0.53 -0.12"], "nearest_slab_atoms_ang": ["N 2.49 -2.50 -2.20", "N -0.54 0.54 -2.24", "Mo -4.98 2.01 -2.15", "Mo -2.01 4.98 -2.15", "Mo -2.10 -1.07 -2.13", "Mo 1.06 2.10 -2.13", "Mo 0.89 -3.99 -2.16", "Mo 3.99 -0.89 -2.16", "Mo -5.00 -0.93 -2.20", "Mo 0.93 5.00 -2.20", "Mo -2.02 2.02 -2.25", "Mo 3.94 2.00 -2.20", "Mo -2.00 -3.95 -2.20", "Mo 0.94 -0.95 -2.24", "Mo 3.97 -3.97 -2.25"]}, "heaped": {"shape": "three-dimensional", "raised_atoms": 2, "distances_between_neighbours_ang": [2.78, 2.78, 2.79, 2.79, 2.95], "each_atom's_nearest_in_the_slab_ang": ["Mo 2.80, Mo 2.81, Mo 2.87, Mo 2.95", "Mo 2.80, Mo 2.81, Mo 2.87, Mo 2.95", "Mo 2.80, Mo 2.81, Mo 2.88, Mo 2.95", "Mo 2.80, Mo 2.81, Mo 2.88, Mo 2.95", "Mo 3.45", "Mo 3.46"], "heights_over_the_clean_slab's_highest_atom_but_H_ang": [1.65, 1.65, 1.65, 1.65, 3.14, 3.16], "largest_move_of_a_slab_atom_but_H_ang": 0.23, "bader_charge_e": -0.42, "atoms'_Hirshfeld_moments_muB": [0.0, 0.0, 0.0, 0.0, 0.0, 0.0], "moment_of_the_cell_muB": 0.0, "work_function_eV": 4.36, "binding_within_the_cluster_lifted_off_and_frozen_eV": 12.29, "binding_of_that_frozen_cluster_to_the_slab_eV": 14.06, "distance_to_its_periodic_image_ang": 5.8, "atoms_from_its_middle_ang": ["Sn -3.11 -0.06 -0.50", "Sn 0.06 3.11 -0.50", "Sn -0.05 -3.12 -0.50", "Sn 3.12 0.06 -0.50", "Sn 1.03 -1.03 0.99", "Sn -1.05 1.05 1.01"], "nearest_slab_atoms_ang": ["Mo 1.47 4.49 -2.49", "Mo -4.49 -1.47 -2.49", "Mo 4.50 1.46 -2.49", "Mo -1.46 -4.50 -2.49", "Mo 4.46 -1.50 -2.42", "Mo 1.50 -4.46 -2.42", "Mo -1.49 4.45 -2.42", "Mo -4.45 1.49 -2.42", "Mo 1.61 1.60 -2.39", "Mo -1.60 -1.61 -2.39", "Mo -1.47 1.47 -2.41", "Mo 1.47 -1.47 -2.41", "N 6.01 0.00 -2.28", "N 0.00 -6.01 -2.28"]}}, "lone_adatom": {"binding_against_the_free_atom_eV": {"PBEsol": 4.62, "r²SCAN+rVV10": 4.5, "RPBE": 3.52}, "in_PBEsol": {"each_atom's_nearest_in_the_slab_ang": ["Mo 2.81, Mo 2.81, Mo 2.83, Mo 2.83"], "heights_over_the_clean_slab's_highest_atom_but_H_ang": [1.59], "largest_move_of_a_slab_atom_but_H_ang": 0.08, "bader_charge_e": -0.14, "atoms'_Hirshfeld_moments_muB": [0.0], "moment_of_the_cell_muB": 0.0, "work_function_eV": 4.14}}, "free_atom's_unpaired_electrons": {"PBEsol": 2.0, "r²SCAN+rVV10": 2.0, "RPBE": 2.0}, "clean_slab_in_PBEsol": {"work_function_eV": 3.91}, "other_runs": "Those of the lone adatom, the clean slab and the other references are in this pair's record of two atoms, and each smaller cluster's in its own.", "notes_on_the_results": {"doubts": ["The program questioned the state or energy of the free atom in PBEsol (fractionally_occupied_shell).", "The clean slab is magnetic in r²SCAN+rVV10, which may be an artefact, and the energies there include whatever of that magnetism the metal quenches."]}, "run_times": ["relaxations with a learned potential, and not DFT, 5 runs (102 atoms): 1 to 20 s each on one shared H100.", "search for a cluster's structures on the learned potential PET-MAD-S v1.6.0 (102 atoms): 866 s on 8 vCPUs (AMD EPYC).", "search for a cluster's structures on the learned potential PET-OMat-S v1.0.0 (102 atoms): 377 s on 8 vCPUs (AMD EPYC).", "PBEsol points of a first look at a cluster, in the DFT code, 9 runs (102 atoms): 86 to 387 s each on 8 vCPUs (AMD EPYC, AMD EPYC 9755, Intel Xeon).", "PBEsol points of a first look at a cluster (first steps chosen on PET-MAD-S v1.6.0, corrected to them), in the DFT code, 9 runs (102 atoms): 102 to 295 s each on 8 vCPUs (AMD EPYC, AMD EPYC 9755, Intel Xeon).", "PBEsol points of a first look at a cluster (first steps chosen on PET-OMat-S v1.0.0, corrected to them), in the DFT code, 6 runs (102 atoms): 94 to 334 s each on 8 vCPUs (AMD EPYC, AMD EPYC 9755, Intel Xeon).", "PBEsol points that relax a cluster, in the DFT code, 2 runs (102 atoms): 84 to 188 s each on 8 vCPUs (AMD EPYC, Intel Xeon).", "PBEsol points that relax a cluster (first steps chosen on PET-MAD-S v1.6.0, corrected to them), in the DFT code, 3 runs (102 atoms): 147 to 199 s each on 8 vCPUs (AMD EPYC, Intel Xeon).", "PBEsol points that relax a cluster (first steps chosen on PET-OMat-S v1.0.0, corrected to them), in the DFT code, 3 runs (102 atoms): 60 to 195 s each on 8 vCPUs (AMD EPYC, Intel Xeon).", "PBEsol points that relax a cluster, with the search for lower states, in the DFT code, 2 runs (102 atoms): 374 to 401 s each on 32 vCPUs (Intel Xeon).", "PBEsol points that relax a cluster, with the search for lower states (first steps chosen on PET-MAD-S v1.6.0, corrected to them), in the DFT code (102 atoms): 541 s on 32 vCPUs (AMD EPYC).", "r²SCAN+rVV10 points that relax a cluster, with the search for lower states, in the DFT code (102 atoms): 1,136 s on 32 vCPUs (AMD EPYC).", "RPBE points that relax a cluster, with the search for lower states, in the DFT code (102 atoms): 398 s on 32 vCPUs (AMD EPYC).", "PBEsol single points of a cluster lifted off its slab, with the search for lower states, in the DFT code, 2 runs (6 atoms): 61 to 86 s each on 8 vCPUs (AMD EPYC, Intel Xeon).", "r²SCAN+rVV10 points that relax a cluster, with the search for lower states (first steps chosen on PET-MAD-S v1.6.0, corrected to them), in the DFT code (102 atoms): 1,056 s on 32 vCPUs (AMD EPYC).", "RPBE points that relax a cluster, with the search for lower states (first steps chosen on PET-MAD-S v1.6.0, corrected to them), in the DFT code (102 atoms): 646 s on 32 vCPUs (AMD EPYC)."]}